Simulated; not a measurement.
{"material": "P2₁/c Ag₂SiS₃(001) on Fm-3m K₂PtCl₆(100)", "family": "junctions of semiconductors and insulators", "design": {"substrate": "K2PtCl6", "film": "Ag2SiS3", "fit": 1}, "method": "One abrupt interface between two stoichiometric slabs in vacuum, at 0 K, with the film strained to the substrate. Indices are on the axes of each space group's standard setting. Each crystal was relaxed beforehand in r²SCAN+rVV10 in VASP. The learned potential PET-MAD ranked its faces and endings, and with D3 chose the arrangement, and but for magnetic metals and some other magnets set the film's thinning and inner displacements and each slab's far face, which DFT holds as they are. r²SCAN+rVV10 in our DFT code (PAW, 480 eV, dipole correction) relaxed up to 6 Å on each side of the interface, and the same atoms of each slab alone, for up to three pairs of endings. The values are those of the pair with the highest work of separation less the cost of its two cuts, which is the potential's less what the bare slabs gain in DFT. Band edges are those of the unstrained bulk crystals in HSE06, plus any spin–orbit shift from r²SCAN in VASP, lined up by the atoms' potentials in each slab's middle, and followed to the interface along any field there.", "check_against_measurements": {"summary": "The valence offsets were compared with published measurements on 103 pairs, whatever face was measured, and the conduction offsets on 40, many of them derived from measured gaps. They were 0.91 and 0.93 eV off (root mean square). Half of the valence offsets were within 0.38 eV, but 19 missed by over 1 eV, and the worst by 3.9 eV. Sorted afterwards, those with a face that is said to be made neutral by a partly filled plane, or with a warning of a field, did no better than predicting no change, and those with a gap of over 6 eV were about 1.2 eV off. The work and the dipole are unchecked. About a fifth of the library was added after this comparison: most of its magnets, ordered alloys and semimetals, every crystal of over 24 atoms, and those with Pr, Nd or a noble gas.", "properties": {"valence offset": {"bar": "missed, with a mean error in a change of 0.92 eV, against a bar of 0.35 and 1.76 for predicting no change", "least_change_taken_as_resolved": "0.95 eV"}, "conduction offset": {"bar": "missed, with a mean error in a change of 0.70 eV, against a bar of 0.35 and 1.42 for predicting no change", "least_change_taken_as_resolved": "0.95 eV"}}}, "known_limit": "Our DFT code often warns that a k-mesh, which is shifted off Γ, lacks the crystal's symmetry. For 107 bulk crystals with that warning, the HSE06 gaps were within 0.1 eV of VASP's. Its effect on the slabs is untested.", "warnings": ["Nothing tests how far the two crystals would react in time, or whether this interface could be grown. Other faces, endings or oxygen contents can give very different values."], "caution": "Some of these results are doubtful; see the notes after them.", "substrate": {"formula": "K2PtCl6", "space_group": "Fm-3m", "lattice_lengths_A": [9.662, 9.662, 9.662], "face": "(100)", "cells_in_the_ending": 1, "outer_planes_before_relaxing": "KCl, PtCl₄ at 2.4 Å (the cut goes through a plane of K₂Cl₂, and leaves it partly filled, with KCl)", "on_the_relaxed_bare_face": "each element's outermost atom lies at a depth of 0.0 Å for Cl, 0.5 Å for K and 2.3 Å for Pt", "hse06_gap_eV": 2.92, "r2scan_rvv10_gap_without_spin_orbit_coupling_eV": 1.95, "spin_orbit_coupling_included": true, "bare_ionisation_energy_eV": 6.54, "bare_electron_affinity_eV": 3.61}, "film": {"formula": "Ag2SiS3", "space_group": "P2_1/c", "lattice_lengths_A": [6.587, 6.612, 13.043], "face": "(001)", "cells_in_the_ending": 1, "outer_planes_before_relaxing": "Ag, S₂ at 1.2 Å, Ag at 1.7 Å, Si₂S at 2.8 Å (the cut goes through a plane of Ag₂, and leaves it partly filled, with Ag)", "on_the_relaxed_bare_face": "each element's outermost atom lies at a depth of 0.0 Å for Ag, 0.0 Å for S and 1.8 Å for Si", "note": "The lattice lengths are the unstrained crystal's, and the bare levels the strained film's.", "hse06_gap_eV": 2.51, "r2scan_rvv10_gap_without_spin_orbit_coupling_eV": 1.82, "spin_orbit_coupling_included": true, "bare_ionisation_energy_eV": 6.18, "bare_electron_affinity_eV": 3.67}, "fit": "1 cell of Ag₂SiS₃(001) on 1 of K₂PtCl₆(100), with [100] along [011], in 46.7 Å² and 84 atoms; the film is strained by +3.7% and +3.3% in the plane and −4.5% along its normal", "values": {"valence_offset_eV": 1.76, "conduction_offset_eV": 1.34, "work_of_separation_J_per_m2": 0.34, "shortest_distance_across_A": 2.79, "interface_dipole_eV": 1.4, "alignment": "staggered (type II), with the lower conduction edge in K₂PtCl₆ and the higher valence edge in Ag₂SiS₃"}, "standard_errors": {}, "definitions": {"valence_offset_eV": "The film's valence edge less the substrate's.", "conduction_offset_eV": "The film's conduction edge less the substrate's.", "work_of_separation_J_per_m2": "The energy to part the interface into two relaxed slabs, with the film still strained.", "shortest_distance_across_A": "The shortest distance between an atom of the substrate and one of the film.", "interface_dipole_eV": "How far joining raises the film's levels against the substrate's, from where a common vacuum level puts them."}, "search": ["the learned potential PET-MAD, with D3's dispersion, relaxed 32 placings of 2 pairs of endings, and has a work of separation of 0.36 J/m² for this one", "K₂PtCl₆ ends, before relaxing and in one cell of its face, in KCl, PtCl₄ at 2.4 Å (the cut goes through a plane of K₂Cl₂, and leaves it partly filled, with KCl)", "Ag₂SiS₃ ends, before relaxing and in one cell of its face, in Ag, S₂ at 1.2 Å, Ag at 1.7 Å, Si₂S at 2.8 Å (the cut goes through a plane of Ag₂, and leaves it partly filled, with Ag)"], "other_endings": ["in the same DFT with Ag₂SiS₃ ending in Ag, S₂ at 1.1 Å, Ag at 1.6 Å, Si₂S at 2.8 Å (the cut goes through a plane of Ag₂, and leaves it partly filled, with Ag), which ranks 0.00 J/m² behind: valence offset +1.76 eV, conduction offset +1.34 eV, dipole +1.40 eV and work of separation 0.34 J/m², with a bare ionisation energy of 6.18 eV for Ag₂SiS₃ and Ag–Cl nearest across (its joined cell's furthest atom, of K, moved 2.77 Å; less sure, for a rearranged joined cell)", "another pair of endings ties with the first, in this ranking or in the potential's alone, so its values could have come first"], "bonding": "shortest distance across 2.79 Å (Ag–Cl, the film's atom first); contacts within 1.17 times their covalent radii and 0.7 Å of both atoms' shortest: Ag–Cl 4.3 per nm² at 2.79–2.85 Å, S–K 4.3 per nm² at 3.28–3.31 Å", "structure": {"cell_A": [[6.832, 0.0, 0.0], [0.0, 6.832, 0.0], [0.0, 0.0, 56.0]], "symbols": "K Cl Pt Cl Cl Cl Cl Cl K K Cl Pt Cl Cl Cl Cl Cl K K Cl Pt Cl Cl Cl Cl Cl K K Cl Pt Cl Cl Cl Cl Cl K Ag S S Ag S Si Si S Ag S S Ag Ag S S Ag S Si Si S Ag S S Ag Ag S S Ag S Si Si S Ag S S Ag Ag S S Ag S Si Si S Ag S S Ag", "substrate_atoms": 36, "positions_from_the_learned_potential_A": [[3.36, 6.83, 7.96], [3.39, 3.41, 7.5], [3.42, 3.41, 9.85], [1.75, 5.04, 9.9], [5.08, 1.77, 9.86], [1.77, 1.76, 9.91], [5.06, 5.06, 9.86], [3.44, 3.41, 12.17], [0.0, 3.41, 12.28], [3.42, 6.83, 12.36], [6.83, 6.83, 12.4], [0.0, 0.0, 14.74], [5.19, 1.65, 14.74], [1.65, 5.19, 14.74], [5.19, 5.19, 14.74], [1.65, 1.65, 14.74], [0.0, 0.0, 17.06], [3.42, 6.83, 17.15], [-0.0, 3.42, 17.15], [3.42, 3.42, 17.24], [3.42, 3.42, 19.57], [1.77, 5.06, 19.57], [5.06, 1.77, 19.57], [1.77, 1.77, 19.57], [5.06, 5.06, 19.57], [3.35, 3.39, 21.91], [0.08, 3.47, 21.95], [3.57, 0.12, 21.82], [0.5, 0.01, 22.32], [6.78, 6.67, 24.58], [5.41, 1.72, 24.28], [1.28, 4.76, 24.84], [5.01, 5.29, 23.95], [1.79, 1.21, 25.13], [6.01, 6.49, 26.78], [3.99, 3.67, 26.38], [4.16, 4.82, 48.5], [5.79, 6.56, 48.5], [2.66, 2.94, 48.38], [4.76, 1.84, 47.6], [1.93, 5.98, 46.75], [6.59, 5.83, 46.71], [1.87, 3.8, 46.63], [6.54, 3.65, 46.55], [3.44, 0.67, 45.23], [5.84, 6.75, 44.97], [2.75, 3.07, 44.86], [0.74, 1.5, 43.86], [4.3, 4.93, 43.87], [2.3, 6.46, 42.86], [6.07, 3.38, 42.79], [1.66, 4.02, 42.3], [5.47, 0.19, 41.32], [3.3, 0.3, 41.14], [5.4, 2.36, 41.08], [3.22, 2.47, 40.9], [0.21, 5.46, 39.92], [2.62, 6.11, 39.44], [6.39, 3.03, 39.35], [4.41, 4.56, 38.36], [1.13, 1.16, 38.36], [5.98, 6.45, 37.36], [2.92, 2.69, 37.27], [5.34, 2.03, 36.79], [2.33, 5.87, 35.81], [0.16, 5.79, 35.64], [2.22, 3.7, 35.57], [0.05, 3.62, 35.39], [3.87, 0.63, 34.41], [6.29, 6.8, 33.94], [3.23, 3.05, 33.85], [1.24, 1.5, 32.85], [4.8, 4.93, 32.86], [2.78, 6.44, 31.89], [6.52, 3.31, 31.78], [2.06, 4.06, 31.31], [5.84, 0.19, 30.29], [3.69, 0.3, 30.11], [5.8, 2.36, 30.04], [3.62, 2.49, 29.9], [0.65, 5.31, 29.02], [2.93, 6.19, 28.41], [6.66, 3.05, 28.27], [1.37, 1.2, 27.85]], "relaxed_positions_A": [[3.36, 6.83, 7.96], [3.39, 3.41, 7.5], [3.42, 3.41, 9.85], [1.75, 5.04, 9.9], [5.08, 1.77, 9.86], [1.77, 1.76, 9.91], [5.06, 5.06, 9.86], [3.44, 3.41, 12.17], [0.0, 3.41, 12.28], [3.42, 6.83, 12.36], [6.83, 6.83, 12.4], [0.0, 0.0, 14.74], [5.19, 1.65, 14.74], [1.65, 5.19, 14.74], [5.19, 5.19, 14.74], [1.65, 1.65, 14.74], [0.0, 0.0, 17.06], [3.42, 6.83, 17.15], [0.0, 3.42, 17.15], [3.42, 3.42, 17.24], [3.42, 3.42, 19.57], [1.77, 5.06, 19.57], [5.06, 1.77, 19.57], [1.77, 1.77, 19.57], [5.06, 5.06, 19.57], [3.35, 3.39, 21.9], [0.06, 3.44, 22.01], [3.54, 0.13, 21.89], [0.45, -0.01, 22.26], [6.75, 6.66, 24.54], [5.37, 1.69, 24.27], [1.27, 4.77, 24.78], [4.99, 5.26, 23.97], [1.74, 1.21, 25.05], [6.07, 6.49, 26.75], [4.04, 3.7, 26.49], [4.14, 4.81, 48.49], [5.77, 6.56, 48.49], [2.65, 2.93, 48.37], [4.75, 1.83, 47.59], [1.92, 5.97, 46.74], [6.57, 5.82, 46.7], [1.85, 3.79, 46.62], [6.52, 3.65, 46.54], [3.42, 0.66, 45.22], [5.83, 6.74, 44.96], [2.73, 3.06, 44.85], [0.72, 1.49, 43.85], [4.28, 4.92, 43.86], [2.29, 6.45, 42.85], [6.06, 3.37, 42.78], [1.65, 4.02, 42.29], [5.46, 0.18, 41.31], [3.28, 0.29, 41.13], [5.39, 2.35, 41.07], [3.21, 2.46, 40.89], [0.19, 5.45, 39.91], [2.61, 6.1, 39.43], [6.38, 3.02, 39.34], [4.4, 4.56, 38.35], [1.12, 1.15, 38.35], [5.96, 6.44, 37.35], [2.9, 2.69, 37.26], [5.32, 2.03, 36.78], [2.31, 5.86, 35.8], [0.14, 5.79, 35.63], [2.2, 3.69, 35.56], [0.03, 3.61, 35.38], [3.85, 0.62, 34.4], [6.28, 6.79, 33.93], [3.22, 3.04, 33.84], [1.23, 1.49, 32.84], [4.79, 4.92, 32.85], [2.77, 6.46, 31.86], [6.52, 3.33, 31.78], [2.12, 4.02, 31.38], [5.87, 0.2, 30.27], [3.69, 0.31, 30.09], [5.83, 2.38, 30.04], [3.64, 2.5, 29.88], [0.68, 5.34, 29.09], [2.95, 6.2, 28.38], [6.72, 3.09, 28.28], [1.38, 1.19, 27.82]], "largest_force_eV_per_A": 0.025}, "notes_on_the_results": {"warnings": ["K₂PtCl₆'s bare levels, and so the dipole, are those of its partly filled plane, and may be far from a real surface's. So may the line-up, where the crystals hardly bond.", "Ag₂SiS₃'s bare levels, and so the dipole, are those of its partly filled plane, and may be far from a real surface's. So may the line-up, where the crystals hardly bond.", "The joined cell has rearranged, moving an atom of K in K₂PtCl₆ by 2.8 Å, and another search could end elsewhere."]}, "run_times": ["structure search with the learned potential PET-MAD and D3 (84 atoms): 303 s on 16 vCPUs (Intel Xeon).", "r²SCAN+rVV10 potentials and edges of a bulk crystal in our DFT code, 2 runs (9 to 24 atoms): 11 to 13 s each on 16 vCPUs (AMD EPYC).", "HSE06 band edges of a bulk crystal in our DFT code (9 atoms): 14 s on 16 vCPUs (AMD EPYC).", "HSE06 band edges of a bulk crystal in our DFT code (24 atoms): 30 s on 60 vCPUs (AMD EPYC).", "r²SCAN+rVV10 relaxation of a slab in our DFT code, 5 runs (36 to 84 atoms): 26 to 173 s each on 16 vCPUs (AMD EPYC, Intel Xeon).", "r²SCAN+rVV10 single point of a slab in our DFT code, 5 runs (36 to 84 atoms): 28 to 150 s each on 16 vCPUs (AMD EPYC, Intel Xeon)."]}